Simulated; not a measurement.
{"material": "amorphous Ge₂₆Sb₁₀As₆Se₃₃.₆Te₂₄.₄", "family": "chalcogenide glasses", "design": {"Ge": 26, "As": 6, "Sb": 10, "Si": 0, "Ga": 0, "chalcogens": {"Se": 58, "Te": 42}}, "nominal_atomic_percent": {"Ge": 26, "Sb": 10, "As": 6, "Se": 33.64, "Te": 24.36}, "method": "One small cell of this glass, which a learned potential quenched from the melt. r²SCAN-D3 in the DFT code relaxed the atoms without spin, in a cell whose volume the potential had set, and HSE06 was run on the result. A gap lies between a cell's highest filled and lowest empty levels at Γ. The gap without tail states leaves about four orbitals per hundred atoms out of each band. The formation energy is from the elements' crystals, with no correction. The quench is many orders of magnitude faster than any real melt's, and the glass has no hydrogen or pores, so a deposited film may be denser or lighter. This composition may crystallise or unmix when it is really melted. In tests r²SCAN-D3 lowered the potential's resting cells by 20 to 75 meV/atom, so the potential's structures are approximate.", "check_against_measurements": "None of these values has been checked against measurements.", "atoms_in_the_cell": {"As": 4, "Ge": 21, "Sb": 8, "Se": 27, "Te": 19}, "shows_crystalline_order": false, "formation_energy_ev_per_atom": -0.06, "r2scan_gap_ev": 0.7, "r2scan_gap_without_tail_states_ev": 1.217, "hse06_gap_ev": 1.006, "hse06_gap_without_tail_states_ev": 1.584, "relaxation": {"converged": true, "steps": 21, "energy_change_ev": -2.371, "largest_force_left_ev_per_angstrom": 0.055}, "structure_from_the_learned_potential": {"cubic_cell_side_angstrom": 13.571, "positions_angstrom": {"As": [[5.074, 0.917, 10.946], [6.855, 10.67, 4.494], [13.481, 9.585, 0.006], [5.129, 1.905, 1.472]], "Ge": [[8.41, 10.526, 1.09], [13.474, 11.087, 8.792], [6.009, 3.393, 8.831], [13.517, 12.757, 5.501], [9.405, 12.702, 12.275], [3.248, 9.164, 1.263], [1.007, 7.859, 4.263], [11.598, 6.063, 9.333], [1.327, 3.452, 1.036], [7.503, 9.634, 8.253], [8.811, 11.947, 5.408], [12.438, 3.954, 11.739], [7.849, 12.873, 1.99], [12.005, 7.868, 12.56], [13.24, 0.23, 12.201], [6.365, 11.822, 7.812], [10.733, 4.403, 13.551], [1.388, 10.128, 11.651], [9.803, 8.368, 11.427], [6.036, 6.659, 7.429], [3.956, 5.306, 2.235]], "Sb": [[5.97, 12.604, 12.625], [8.661, 3.106, 2.381], [8.553, 6.995, 1.538], [2.697, 3.305, 9.269], [13.157, 2.489, 6.94], [3.6, 5.704, 6.316], [2.431, 12.735, 0.678], [11.825, 4.979, 4.173]], "Se": [[9.271, 9.18, 2.852], [10.512, 11.164, 0.075], [0.914, 8.965, 9.677], [2.702, 11.037, 2.646], [3.289, 4.608, 0.083], [5.751, 0.005, 2.86], [9.576, 6.105, 10.777], [11.293, 6.601, 0.99], [10.942, 3.431, 6.029], [8.164, 13.29, 7.273], [11.595, 3.587, 9.549], [4.664, 4.606, 10.36], [1.721, 5.394, 8.082], [8.275, 4.348, 0.06], [11.229, 2.833, 1.718], [5.481, 3.662, 3.123], [4.334, 2.532, 7.357], [13.408, 13.05, 0.871], [8.057, 0.713, 13.547], [7.16, 1.707, 10.047], [7.717, 11.684, 10.957], [13.38, 6.186, 11.344], [1.269, 7.834, 0.952], [0.789, 2.429, 12.132], [2.804, 1.46, 2.06], [1.124, 12.431, 10.774], [5.079, 11.607, 5.803]], "Te": [[2.959, 8.401, 6.06], [12.511, 7.119, 5.885], [1.816, 5.173, 3.821], [12.57, 10.98, 3.862], [4.359, 12.532, 9.332], [5.933, 8.086, 9.605], [5.153, 7.645, 2.292], [0.594, 1.465, 4.471], [9.762, 0.014, 3.625], [11.027, 0.491, 10.859], [7.482, 8.371, 5.908], [10.832, 10.307, 5.937], [3.901, 9.885, 12.367], [1.8, 11.642, 6.906], [8.958, 5.461, 4.049], [9.994, 9.721, 9.165], [7.496, 8.698, 12.805], [11.822, 0.032, 7.307], [7.78, 4.738, 7.584]]}}, "structure_relaxed_by_dft": {"cubic_cell_side_angstrom": 13.571, "positions_angstrom": {"As": [[4.644, 0.657, 10.471], [7.303, 10.283, 4.493], [13.486, 9.497, 0.242], [5.104, 1.786, 1.559]], "Ge": [[8.544, 10.623, 1.051], [0.201, 11.438, 8.93], [5.478, 3.3, 8.54], [0.066, 12.852, 5.617], [9.289, 13.046, 12.285], [3.178, 9.072, 1.528], [0.381, 7.962, 4.264], [11.54, 6.367, 9.394], [1.344, 3.287, 1.299], [7.784, 9.406, 8.624], [9.036, 11.776, 5.526], [12.439, 3.893, 11.307], [7.561, 12.153, 2.778], [12.229, 7.878, 12.328], [13.305, 0.294, 12.276], [6.565, 11.434, 7.827], [10.983, 4.257, 13.312], [1.394, 10.104, 11.862], [9.77, 8.457, 11.877], [6.065, 6.842, 7.3], [3.858, 5.135, 2.295]], "Sb": [[5.824, 12.994, 12.569], [8.797, 3.119, 2.148], [9.196, 7.152, 1.068], [2.193, 3.927, 8.897], [12.905, 2.608, 6.628], [3.681, 6.332, 5.921], [2.503, 12.827, 0.982], [11.649, 5.112, 4.185]], "Se": [[9.771, 9.207, 2.577], [10.499, 11.527, 0.022], [1.3, 9.275, 9.665], [2.547, 10.971, 2.893], [3.267, 4.388, 0.157], [5.561, 13.433, 2.977], [9.539, 6.246, 10.921], [11.874, 6.32, 0.712], [10.598, 3.327, 5.712], [8.116, 13.146, 7.247], [11.347, 3.783, 9.22], [4.327, 4.364, 10.323], [2.113, 6.317, 7.942], [8.599, 4.313, 13.354], [11.319, 2.723, 1.545], [5.616, 3.637, 3.082], [3.678, 2.744, 7.09], [13.474, 13.152, 0.97], [7.808, 0.945, 13.41], [6.644, 1.499, 9.556], [7.635, 11.966, 10.993], [0.058, 5.931, 11.013], [1.307, 7.718, 1.018], [0.74, 2.412, 11.81], [2.854, 1.423, 2.554], [1.359, 12.492, 11.112], [5.409, 10.861, 5.838]], "Te": [[2.502, 8.874, 5.627], [12.45, 6.763, 6.21], [1.611, 4.887, 3.645], [12.777, 10.7, 4.229], [4.514, 11.744, 9.462], [5.906, 7.971, 9.693], [5.026, 7.485, 2.551], [0.141, 1.41, 4.146], [9.779, 13.276, 3.542], [11.114, 0.643, 10.916], [8.352, 7.968, 6.546], [11.098, 10.271, 6.375], [3.871, 9.864, 12.709], [2.071, 12.34, 7.14], [8.831, 5.665, 3.553], [10.076, 10.052, 9.754], [7.208, 9.008, 13.044], [11.74, 0.064, 7.235], [7.368, 4.57, 7.415]]}}, "run_times": ["a learned potential's quench at 0.5 K/ps in LAMMPS, 4 melts to a run, 4 runs (399 to 401 atoms): 7,086 to 7,367 s each on 4 vCPUs (AMD EPYC).", "a learned potential's quench of 6 small cells in LAMMPS (80 atoms): 300 s on 4 vCPUs (AMD EPYC).", "r²SCAN-D3 relaxation, 6 runs (77 to 83 atoms): 137 to 340 s each on 16 vCPUs (AMD EPYC, Intel Xeon).", "r²SCAN-D3 single point, 6 runs (77 to 83 atoms): 11 to 29 s each on 16 vCPUs (AMD EPYC, Intel Xeon).", "HSE06 single point, 6 runs (77 to 83 atoms): 40 to 95 s each on 16 vCPUs (AMD EPYC, Intel Xeon)."]}